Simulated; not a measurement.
{"property": "how strain changes a point defect's energies", "host": "zircon-type HfSiO4", "formula": "HfSiO4", "defect": "B on a site of Si paired with a vacancy of O", "symbol": "B_Si–v_O", "method": "Plane-wave PAW DFT, in a supercell of 180 sites with one k-point away from Γ, Gaussian smearing of 0.01 eV and no symmetry, at 0 K and without vibrations, dispersion or spin–orbit coupling. Each charge starts from its own lowest site, structure and spin, which a search of many sites, rebonded shapes and random moves had found in r²SCAN and HSE06, without strain and with an older build. HSE06 relaxed the atoms to 0.005 eV/Å without strain, and to 0.01 at each strain of the series. DD-r²SCAN, r²SCAN and HSEsol each moved the atoms again, without strain. Each method has its own lattice and elastic constants, and its cutoff's middle is 510 eV in HSE06, 570 eV in DD-r²SCAN, 570 eV in r²SCAN and 570 eV in HSEsol. DD-r²SCAN is a dielectric-dependent global hybrid on r²SCAN, whose 26.9% of exact exchange is the inverse of r²SCAN's optical permittivity. Each relaxed cell was searched for lower electronic states, with an open shell's net spin held. A strained one starts from the unstrained structure and magnetic order, so another form may come lower under strain. Dipoles come from the stress less the perfect supercell's, averaged over the defect's own symmetry. Charged formation energies have Kumagai and Oba's correction, with r²SCAN's static permittivity and its slope in the strain. Their dipoles take the band edge's own slope, in place of the program's estimated offset.", "known_error": "Against measurements, and as a share of their mean size, HSE06 missed the volumes of 12 dopants in Si, Ge, GaAs and diamond by 20% on average, the pressure shifts of 16 levels in Si, Ge, GaAs and InP by 19%, and the traceless dipoles of 6 defects in Si and diamond by 26%, with every clear sign right. Most of those levels' shifts are largely the band's own. No other host was checked, and so no oxide or nitride.", "definitions": "Strain and stress are positive in tension. The conventional cell's a lies along x and its b in the plane of x and y, and tensors are listed as xx, yy, zz, yz, xz and xy. The elastic dipole is minus the formation energy's slope in the strain, with the atoms' chemical potentials fixed. The relaxation volume is that energy's slope in the pressure, where 1 Å³ is 6.24 meV/GPa. It's the crystal's change of volume at a fixed number of sites. An atom's listed neighbours are only its nearest, and may leave out bonds that are over about a tenth longer. So these volumes and the series leave out the new site that a vacancy's atom may take elsewhere, which its formation volume and enthalpy would include. A charged defect's values depend on where its electrons go, and have the Fermi level tied to the valence band's top unless they name the conduction band. Where a strain splits either edge, dipoles and slopes take its mean, while the series takes the highest valence state and the lowest conduction one. Under biaxial strain the crystal is a film on the named plane with a free face, and under uniaxial stress a bar along the named direction with free sides, both by linear elasticity. Slopes are for the printed orientation under each equivalent plane or direction. The series takes at each sign the one that lowers the energy most, as if the defect could turn. Each charge is oriented and turned by itself, so the difference of two charges' printed slopes needn't be a level's. The values hold only for the printed form and its copies under the host's symmetry. Any form on an unlike site or along an unlike bond wasn't strained, though it can lie close in energy and have slopes of the other sign.", "notes": ["By the search it can also take the charge -5, -4 and -1, at which it wasn't strained.", "All the methods share a supercell and k-point that needn't have the host's symmetry. Where an unpaired electron has nearly equal orbitals to choose from, that can pick one or turn the dipole.", "r²SCAN has no value for the charge +2, since an atom moved 0.36 Å from HSE06's structure.", "At a biaxial strain of +2% in HSE06, the charge +1 may have changed its form, as an atom moved 0.36 Å."], "host_crystal": {"space_group": "I4_1/amd", "a_b_c_Å": {"HSE06": [6.591, 6.591, 5.958], "DD-r²SCAN": [6.552, 6.552, 5.937], "r²SCAN": [6.581, 6.581, 5.971], "HSEsol": [6.547, 6.547, 5.927]}, "volume_per_atom_Å3": {"HSE06": 10.78, "DD-r²SCAN": 10.62, "r²SCAN": 10.78, "HSEsol": 10.58}, "bulk_modulus_GPa": {"HSE06": 231, "DD-r²SCAN": 248, "r²SCAN": 235, "HSEsol": 244}, "elastic_constants_in_HSE06_GPa": {"C11": 438, "C12": 66, "C13": 155, "C33": 507, "C44": 116, "C66": 53}, "band_gap_eV": {"HSE06": 7.24, "DD-r²SCAN": 8.67, "r²SCAN": 5.99, "HSEsol": 7.25}, "gap_under_pressure_meV_per_GPa": {"HSE06": 24.6, "DD-r²SCAN": 24.3, "r²SCAN": 24.8, "HSEsol": 22.5}, "dipole_to_add_per_unit_charge_for_the_conduction_band_in_HSE06_eV": [5.8, 5.8, 5.3, 0.0, 0.0, 0.0]}, "states": [{"charge": 2, "net_spin_μB": 1, "structure_in_HSE06": {"point_group_within_0.04_Å": "m", "in_words": "One B has 3 O at 1.34 to 1.41 Å, and lies 0.42 Å from a site of Si, which in the perfect crystal has 4 neighbours at a mean 1.62 Å. A site of O, which in the perfect crystal has 3 neighbours at a mean 2.00 Å, is empty, with 1 B at 2.01 Å and 2 Hf at 2.33 to 2.42 Å from its middle. The host's other largest moves are O by 0.65 Å. The largest moments, in μB, are 0.70 on O.", "nearest_atoms_Å": ["B 0.00 0.70 -0.73", "O 1.15 0.54 -1.39", "O -1.15 0.54 -1.39", "O 0.00 1.09 0.62", "Hf 0.00 -2.99 1.13", "Hf 0.00 0.55 2.81"]}, "Bader_charges_and_volumes_in_HSE06": "B +2.41 e and 1.6 Å³; the perfect host's Hf +2.85 e and 9.4 Å³; the perfect host's O -1.54 e and 13.1 Å³; the perfect host's Si +3.30 e and 2.8 Å³", "elastic_dipole_eV": {"HSE06": [-8.1, 5.7, -3.4, 0.3, 0.0, 0.0], "DD-r²SCAN": [-8.8, 5.4, -3.9, 0.1, 0.0, 0.0], "HSEsol": [-8.6, 4.5, -4.4, 0.2, 0.0, 0.0]}, "relaxation_volume_Å3": {"HSE06": -1.2, "DD-r²SCAN": -1.4, "HSEsol": -1.7}, "relaxation_volume_with_the_Fermi_level_at_the_conduction_band_Å3": {"HSE06": 6.7, "DD-r²SCAN": 6.4, "HSEsol": 5.5}, "slopes_of_the_formation_energy": {"meV_per_%_of_biaxial_strain": {"(0 0 1)": {"HSE06": 3, "DD-r²SCAN": 10, "HSEsol": 14}}, "meV_per_%_of_strain_under_uniaxial_stress": {"[1 0 0]": {"HSE06": 73, "DD-r²SCAN": 79, "HSEsol": 76}, "[0 1 0]": {"HSE06": -71, "DD-r²SCAN": -70, "HSEsol": -62}}}}, {"charge": 1, "net_spin_μB": 0, "structure_in_HSE06": {"point_group_within_0.1_Å": "m", "in_words": "One B has 3 O at 1.38 Å, and lies 0.48 Å from a site of Si, which in the perfect crystal has 4 neighbours at a mean 1.62 Å. A site of O, which in the perfect crystal has 3 neighbours at a mean 2.00 Å, is empty, with 1 B at 2.10 Å and 2 Hf at 2.32 to 2.36 Å from its middle.", "nearest_atoms_Å": ["B 0.00 0.81 -0.67", "O 0.00 1.34 0.60", "O 1.13 0.52 -1.42", "O -1.13 0.52 -1.42", "Hf 0.00 -3.09 1.08", "Hf 0.00 0.51 2.64"]}, "Bader_charges_and_volumes_in_HSE06": "B +2.40 e and 1.7 Å³", "elastic_dipole_eV": {"HSE06": [-10.6, 0.0, -12.2, -0.9, 0.0, 0.0], "DD-r²SCAN": [-11.2, -0.4, -12.7, -1.0, 0.0, 0.0], "r²SCAN": [-10.7, -0.8, -12.4, -1.0, 0.0, 0.0], "HSEsol": [-11.1, -0.6, -12.4, -1.0, 0.0, 0.0]}, "relaxation_volume_Å3": {"HSE06": -4.7, "DD-r²SCAN": -4.8, "r²SCAN": -5.0, "HSEsol": -4.8}, "relaxation_volume_with_the_Fermi_level_at_the_conduction_band_Å3": {"HSE06": -0.8, "DD-r²SCAN": -0.9, "r²SCAN": -1.0, "HSEsol": -1.2}, "slopes_of_the_formation_energy": {"meV_per_%_of_biaxial_strain": {"(0 0 1)": {"HSE06": 32, "DD-r²SCAN": 38, "r²SCAN": 38, "HSEsol": 42}}, "meV_per_%_of_strain_under_uniaxial_stress": {"[1 0 0]": {"HSE06": 71, "DD-r²SCAN": 75, "r²SCAN": 70, "HSEsol": 75}, "[0 1 0]": {"HSE06": -41, "DD-r²SCAN": -38, "r²SCAN": -34, "HSEsol": -36}}}}, {"charge": 0, "net_spin_μB": 1, "structure_in_HSE06": {"point_group_within_0.04_Å": "m", "in_words": "One B has 3 O at 1.38 to 1.39 Å, and lies 0.47 Å from a site of Si, which in the perfect crystal has 4 neighbours at a mean 1.62 Å. A site of O, which in the perfect crystal has 3 neighbours at a mean 2.00 Å, is empty, with 1 B at 2.08 Å and 2 Hf at 2.17 to 2.21 Å from its middle. The largest moments, in μB, are 0.36 on Hf and 0.32 on Hf.", "nearest_atoms_Å": ["B 0.00 -0.80 -0.67", "O 0.00 -1.47 0.55", "O -1.13 -0.52 -1.43", "O 1.13 -0.52 -1.43", "Hf 0.00 2.92 1.11", "Hf 0.00 -0.40 2.53"]}, "Bader_charges_and_volumes_in_HSE06": "B +2.40 e and 1.7 Å³", "elastic_dipole_eV": {"HSE06": [-7.8, -5.0, -10.5, 3.6, 0.0, 0.0], "DD-r²SCAN": [-8.0, -5.6, -10.8, 3.8, 0.0, 0.0], "r²SCAN": [-7.8, -5.3, -10.5, 3.4, 0.0, 0.0], "HSEsol": [-8.2, -5.5, -11.0, 3.4, 0.0, 0.0]}, "relaxation_volume_Å3": {"HSE06": -5.1, "DD-r²SCAN": -5.0, "r²SCAN": -5.1, "HSEsol": -5.1}, "slopes_of_the_formation_energy": {"meV_per_%_of_biaxial_strain": {"(0 0 1)": {"HSE06": 64, "DD-r²SCAN": 70, "r²SCAN": 65, "HSEsol": 70}}, "meV_per_%_of_strain_under_uniaxial_stress": {"[1 0 0]": {"HSE06": 45, "DD-r²SCAN": 46, "r²SCAN": 44, "HSEsol": 47}, "[0 1 0]": {"HSE06": 16, "DD-r²SCAN": 21, "r²SCAN": 18, "HSEsol": 19}}}}], "levels": [{"transition": "(+2/+1)", "above_the_valence_band_eV": {"HSE06": 0.15, "DD-r²SCAN": 0.83, "HSEsol": 0.04}, "growth_of_its_distance_from_the_valence_band_meV_per_GPa": {"HSE06": -22, "DD-r²SCAN": -21, "HSEsol": -20}, "growth_of_its_distance_from_the_conduction_band_meV_per_GPa": {"HSE06": 47, "DD-r²SCAN": 45, "HSEsol": 42}}, {"transition": "(+1/0)", "above_the_valence_band_eV": {"HSE06": 4.9, "DD-r²SCAN": 5.6, "r²SCAN": 3.96, "HSEsol": 4.89}, "growth_of_its_distance_from_the_valence_band_meV_per_GPa": {"HSE06": -2, "DD-r²SCAN": -1, "r²SCAN": -1, "HSEsol": -2}, "growth_of_its_distance_from_the_conduction_band_meV_per_GPa": {"HSE06": 27, "DD-r²SCAN": 26, "r²SCAN": 26, "HSEsol": 24}}], "agreement_of_the_methods": "Each of the defect's volumes and slopes has 3 to 4 methods. Of the 17 that aren't close to zero, they agree on every sign, and their range is a median 12% of the largest size. They agree on the order of the charges' volumes.", "series_in_HSE06": {"hydrostatic_pressure": {"volume_change_%": [-1.5, 0.0, 1.5], "pressure_GPa": [3.61, 0.0, -3.33], "band_gap_eV": [7.323, 7.238, 7.152], "charge_+2": {"change_in_formation_energy_meV": [-34, 0, 11], "the_same_at_the_conduction_band_meV": [135, 0, -162], "mean_distance_from_B_to_its_3_nearest_O_Å": [1.358, 1.36, 1.36], "mean_distance_from_an_empty_site_of_O_to_its_neighbours_Å": [2.244, 2.255, 2.255]}, "charge_+1": {"change_in_formation_energy_meV": [-108, 0, 92], "the_same_at_the_conduction_band_meV": [-24, 0, 6], "mean_distance_from_B_to_its_3_nearest_O_Å": [1.38, 1.383, 1.386], "mean_distance_from_an_empty_site_of_O_to_its_neighbours_Å": [2.243, 2.259, 2.272]}, "charge_0": {"change_in_formation_energy_meV": [-118, 0, 101], "mean_distance_from_B_to_its_3_nearest_O_Å": [1.386, 1.389, 1.393], "mean_distance_from_an_empty_site_of_O_to_its_neighbours_Å": [2.134, 2.155, 2.175]}, "(+2/+1)_above_the_valence_band_eV": [0.076, 0.151, 0.232], "(+1/0)_above_the_valence_band_eV": [4.887, 4.896, 4.905]}, "biaxial_strain_on_(0 0 1)": {"strain_%": [-2.0, -1.0, 0.0, 1.0, 2.0], "stress_GPa": [-9.11, -4.33, 0.0, 3.88, 7.31], "volume_change_per_unit_strain": 1.39, "band_gap_eV": [7.374, 7.32, 7.238, 7.15, 7.062], "rise_of_the_valence_top_beyond_its_mean_slope_meV": [-2, 1, 0, 5, 11], "charge_+2": {"change_in_formation_energy_meV": [-68, -12, 0, -4, -28], "the_same_at_the_conduction_band_meV": [203, 151, 0, -181, -381], "mean_distance_from_B_to_its_3_nearest_O_Å": [1.359, 1.36, 1.36, 1.359, 1.358], "mean_distance_from_an_empty_site_of_O_to_its_neighbours_Å": [2.241, 2.249, 2.255, 2.259, 2.264]}, "charge_+1": {"change_in_formation_energy_meV": [-130, -45, 0, 18, -3], "the_same_at_the_conduction_band_meV": [6, 37, 0, -70, -179], "mean_distance_from_B_to_its_3_nearest_O_Å": [1.379, 1.381, 1.383, 1.383, 1.376], "mean_distance_from_an_empty_site_of_O_to_its_neighbours_Å": [2.234, 2.248, 2.259, 2.267, 2.239]}, "charge_0": {"change_in_formation_energy_meV": [-186, -78, 0, 50, 76], "mean_distance_from_B_to_its_3_nearest_O_Å": [1.384, 1.387, 1.389, 1.392, 1.393], "mean_distance_from_an_empty_site_of_O_to_its_neighbours_Å": [2.125, 2.14, 2.155, 2.168, 2.181]}, "(+2/+1)_above_the_valence_band_eV": [0.089, 0.118, 0.151, 0.173, 0.176], "(+1/0)_above_the_valence_band_eV": [4.84, 4.863, 4.896, 4.929, 4.975]}, "uniaxial_stress_along_[1 0 0]_unless_another_is_named": {"strain_%": [-1.0, 0.0, 1.0], "stress_GPa": [-4.05, 0.0, 3.74], "volume_change_per_unit_strain": 0.66, "band_gap_eV": [7.277, 7.238, 7.197], "charge_+2": {"direction": ["[1 0 0]", null, "[0 1 0]"], "change_in_formation_energy_meV": [-76, 0, -79], "the_same_at_the_conduction_band_meV": [2, 0, -162], "mean_distance_from_B_to_its_3_nearest_O_Å": [1.358, 1.36, 1.358], "mean_distance_from_an_empty_site_of_O_to_its_neighbours_Å": [2.262, 2.255, 2.266]}, "charge_+1": {"direction": ["[1 0 0]", null, "[0 1 0]"], "change_in_formation_energy_meV": [-76, 0, -50], "the_same_at_the_conduction_band_meV": [-37, 0, -91], "mean_distance_from_B_to_its_3_nearest_O_Å": [1.381, 1.383, 1.382], "mean_distance_from_an_empty_site_of_O_to_its_neighbours_Å": [2.268, 2.259, 2.277]}, "charge_0": {"direction": ["[1 0 0]", null, "[0 1 0]"], "change_in_formation_energy_meV": [-48, 0, 7], "mean_distance_from_B_to_its_3_nearest_O_Å": [1.387, 1.389, 1.39], "mean_distance_from_an_empty_site_of_O_to_its_neighbours_Å": [2.16, 2.155, 2.173]}, "(+2/+1)_above_the_valence_band_eV": [0.151, 0.151, 0.18], "(+1/0)_above_the_valence_band_eV": [4.924, 4.896, 4.953]}}, "run_times": ["HSE06 relaxation and search for lower states of the perfect supercell, in the DFT code (180 atoms): 38 s on one H200.", "HSE06 relaxation and search for lower states, in the DFT code, 3 runs (179 atoms): 40 to 46 s each on one H100.", "HSE06 relaxations and searches for lower states under strain of the perfect supercell, in the DFT code, 4 runs (180 atoms): 69 to 143 s each on one H200.", "HSE06 relaxations and searches for lower states under strain, in the DFT code, 3 runs (179 atoms): 277 to 361 s each on one H100.", "DD-r²SCAN relaxation and search for lower states of the perfect supercell, in the DFT code (180 atoms): 55 s on one H200.", "DD-r²SCAN relaxation and search for lower states, in the DFT code, 3 runs (179 atoms): 65 to 92 s each on one H100.", "r²SCAN relaxation and search for lower states of the perfect supercell, in the DFT code (180 atoms): 201 s on 16 vCPUs (AMD EPYC).", "r²SCAN relaxation and search for lower states, in the DFT code, 3 runs (179 atoms): 315 to 805 s each on 16 vCPUs (Intel Xeon).", "HSEsol relaxation and search for lower states of the perfect supercell, in the DFT code (180 atoms): 69 s on one H100.", "HSEsol relaxation and search for lower states, in the DFT code, 3 runs (179 atoms): 54 to 59 s each on one H100."]}